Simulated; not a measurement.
{"formula": "Ti3Ir3Ge2Si", "space_group": "P-62m", "property": "orbital make-up of the electronic states", "method": {"name": "r²SCAN, with Löwdin's projections of the states", "program": "our DFT code", "known_error": "In our tests on 61 crystals, our DFT code and VASP agreed within 0.05 eV on a centre and 1 point on a share nine times in ten, but another choice of orbitals often changes a share by 10 to 60% of itself, and typically moves a centre by 0.1 eV, or by 0.3 for an early metal's d and 0.7 for a metal's p."}, "notes": ["Our DFT code projects the states on free atoms' orbitals, made orthogonal by Löwdin's method, and our own script averages over energy, so counts and shares are approximate.", "A shell's centre is the mean energy of the middle 80% of its filled states, over all its element's atoms, and its marks are the means around their 10% and 90% points. Its count includes its share of the bonds, so a formally empty shell has one too.", "Energies are from the Fermi level, and states are counted down to −12 eV, or −17 for Ti 3d, Ge 4s, Ge 4p and Si 3p. A shell may have gaps between its marks, so its centre is a mean and needn't be a level. Weight in a distant band can pull a mark far out, and the centre too.", "Densities of states are of both spins, and are converged to about 5%, except beside narrow peaks and in dips. Those at the Fermi level are averaged over about 0.1 eV, so beside a steep edge they take in its tail.", "The rest of the states lies in shells that aren't named, such as most elements' outer s, or in no orbital, as between the atoms. Most metals' empty p shells aren't projected on, so their neighbours' counts and shares take in part of that weight.", "These states are calculated without spin–orbit coupling, which would split Ir 5d."], "structure": {"cell": {"a": 6.399, "c": 3.775}, "sites": [["Ti", "3f", 0.4199, 0, 0], ["Ir", "3g", 0.7542, 0, 0.5], ["Ge", "2d", "1/3", "2/3", 0.5], ["Si", "1a", 0, 0, 0]], "relaxed_in": "r²SCAN", "starting_structure": "a guess, made by putting other elements into another crystal's structure, and relaxing or resizing it with learned potentials"}, "values": {"filled_shells": {"Ti 3d": {"electrons_per_atom": 2.9, "centre_eV": -2.29, "lower_mark_eV": -5.9, "upper_mark_eV": -0.3}, "Ir 5d": {"electrons_per_atom": 8.0, "centre_eV": -3.8, "lower_mark_eV": -6.4, "upper_mark_eV": -1.6}, "Ge 4s": {"electrons_per_atom": 1.3, "centre_eV": -10.12, "lower_mark_eV": -11.3, "upper_mark_eV": -6.1}, "Ge 4p": {"electrons_per_atom": 3.2, "centre_eV": -4.15, "lower_mark_eV": -6.5, "upper_mark_eV": -1.6}, "Si 3p": {"electrons_per_atom": 3.0, "centre_eV": -4.91, "lower_mark_eV": -7.4, "upper_mark_eV": -1.2}}, "states_at_the_fermi_level_per_eV_per_atom": 0.83, "mean_states_per_eV_per_atom_in_ranges_from_the_fermi_level": {"−1.5 to 0 eV": 0.46, "−0.3 to 0 eV": 0.57, "0 to 0.3 eV": 0.52, "0 to 1.5 eV": 0.96}, "shares_at_the_fermi_level_percent": {"Ti 3d": 66, "Ir 5d": 22, "Si 3p": 4, "Ge 4p": 3, "the rest": 5}, "states_at_the_fermi_level_per_eV_per_atom_of_its_element": {"Ti 3d": 1.63, "Ir 5d": 0.56, "Ge 4s": 0.016, "Ge 4p": 0.11, "Si 3p": 0.28}}, "ground_state": {"method": "r²SCAN", "program": "our DFT code", "energy_above_hull_meV_per_atom": 0, "magnetic_order": "none"}, "notes_on_the_results": {"notes": ["Within 1.5 eV of the Fermi level the density of states, per eV and atom and averaged over about 0.1 eV, is highest (1.37) at the upper end of that range. Within 1.5 eV of the Fermi level it is lowest (0.34) at −0.35 eV."]}, "run_times": {"this_property": ["Our DFT code, r²SCAN single point with density of states (9 atoms, 490 k-points, 2,448-point k-mesh for the density of states): 24 s on 16 vCPUs (AMD EPYC)."]}}